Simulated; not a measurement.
{"series": "Ordered monolayers: R–NH₂ → RNH₂*; bare Cu(110); 5.58 molecules per nm²", "what_changes": "the tail", "about": "These values are gathered from the members' own records, and the series may have further members that aren't given here. A pair of members is compared in the methods that have both. The methods disagree on it if two put it in opposite orders, each by more than any stated margin, and it's otherwise too close to tell if one is within that margin. Signs are counted likewise. A percentage is null where the mean size is within the margin. Agreement between methods doesn't show that they're right.", "quantities": [{"quantity": "the energy of the equation, per molecule, in eV", "methods_and_checks": ["Plane-wave PAW DFT in VASP 6.6.1, at 0 K with no vibrations. rev-vdW-DF2 relaxed the structures, and r²SCAN+rVV10, optB88-vdW and BEEF-vdW are single points on those. This slab is thin: in single points with six more planes, two layers bound about 0.05 eV (2 to 5%) more weakly, and their changes of work function were up to 0.1 eV more negative, which is a third of the smaller. These calculations missed our marks against measured monolayers, as their changes of work function are off by 69 to 87%, mostly too negative, and their energies are unchecked. A second, harder search of 55 random layers found a packing over 0.1 eV lower for 3 of them, by up to 0.3 eV (16%). It moved their changes of work function, which depend strongly on the packing, by about 0.14 eV (12%) on average, and by up to 1.6 eV."], "members": [{"member": "R = butyl", "rev-vdW-DF2": -0.99, "r²SCAN+rVV10": -1.12, "optB88-vdW": -1.14, "BEEF-vdW": -0.64}, {"member": "R = octyl", "rev-vdW-DF2": -1.3, "r²SCAN+rVV10": -1.45, "optB88-vdW": -1.59, "BEEF-vdW": -0.9}, {"member": "R = octadecyl", "rev-vdW-DF2": -2.12, "r²SCAN+rVV10": -2.28, "optB88-vdW": -2.78, "BEEF-vdW": -1.37}], "agreement": {"margin": 0.1, "all methods": {"on_each_member's_sign": {"agree": 3, "disagree": 0}, "on_each_pair's_order": {"agree": 3, "disagree": 0}}, "r²SCAN+rVV10 against rev-vdW-DF2": {"on_each_member's_sign": {"agree": 3, "disagree": 0}, "on_each_pair's_order": {"agree": 3, "disagree": 0}, "mean_difference": -0.147, "mean_absolute_difference_as_percent_of_the_mean_size": 10.0, "mean_absolute_difference_in_changes_between_members_as_percent_of_their_mean_size": 2.7}, "optB88-vdW against rev-vdW-DF2": {"on_each_member's_sign": {"agree": 3, "disagree": 0}, "on_each_pair's_order": {"agree": 3, "disagree": 0}, "mean_difference": -0.367, "mean_absolute_difference_as_percent_of_the_mean_size": 24.9, "mean_absolute_difference_in_changes_between_members_as_percent_of_their_mean_size": 45.1}, "BEEF-vdW against rev-vdW-DF2": {"on_each_member's_sign": {"agree": 3, "disagree": 0}, "on_each_pair's_order": {"agree": 3, "disagree": 0}, "mean_difference": 0.5, "mean_absolute_difference_as_percent_of_the_mean_size": 34.0, "mean_absolute_difference_in_changes_between_members_as_percent_of_their_mean_size": 35.4}}}, {"quantity": "the change of work function, in eV", "methods_and_checks": ["Plane-wave PAW DFT in VASP 6.6.1, at 0 K with no vibrations. rev-vdW-DF2 relaxed the structures, and r²SCAN+rVV10, optB88-vdW and BEEF-vdW are single points on those. This slab is thin: in single points with six more planes, two layers bound about 0.05 eV (2 to 5%) more weakly, and their changes of work function were up to 0.1 eV more negative, which is a third of the smaller. These calculations missed our marks against measured monolayers, as their changes of work function are off by 69 to 87%, mostly too negative, and their energies are unchecked. A second, harder search of 55 random layers found a packing over 0.1 eV lower for 3 of them, by up to 0.3 eV (16%). It moved their changes of work function, which depend strongly on the packing, by about 0.14 eV (12%) on average, and by up to 1.6 eV."], "members": [{"member": "R = butyl", "rev-vdW-DF2": -2.7, "r²SCAN+rVV10": -2.75, "optB88-vdW": -2.71, "BEEF-vdW": -2.65}, {"member": "R = octyl", "rev-vdW-DF2": -2.69, "r²SCAN+rVV10": -2.74, "optB88-vdW": -2.64, "BEEF-vdW": -2.64}, {"member": "R = octadecyl", "rev-vdW-DF2": -2.71, "r²SCAN+rVV10": -2.76, "optB88-vdW": -2.74, "BEEF-vdW": -2.66}], "agreement": {"margin": 0.3, "all methods": {"on_each_member's_sign": {"agree": 3, "disagree": 0}, "on_each_pair's_order": {"agree": 0, "disagree": 0, "too_close_to_tell": 3}}, "r²SCAN+rVV10 against rev-vdW-DF2": {"on_each_member's_sign": {"agree": 3, "disagree": 0}, "on_each_pair's_order": {"agree": 0, "disagree": 0, "too_close_to_tell": 3}, "mean_difference": -0.05, "mean_absolute_difference_as_percent_of_the_mean_size": 1.9, "mean_absolute_difference_in_changes_between_members_as_percent_of_their_mean_size": null}, "optB88-vdW against rev-vdW-DF2": {"on_each_member's_sign": {"agree": 3, "disagree": 0}, "on_each_pair's_order": {"agree": 0, "disagree": 0, "too_close_to_tell": 3}, "mean_difference": 0.00333, "mean_absolute_difference_as_percent_of_the_mean_size": 1.1, "mean_absolute_difference_in_changes_between_members_as_percent_of_their_mean_size": null}, "BEEF-vdW against rev-vdW-DF2": {"on_each_member's_sign": {"agree": 3, "disagree": 0}, "on_each_pair's_order": {"agree": 0, "disagree": 0, "too_close_to_tell": 3}, "mean_difference": 0.05, "mean_absolute_difference_as_percent_of_the_mean_size": 1.9, "mean_absolute_difference_in_changes_between_members_as_percent_of_their_mean_size": null}}}]}